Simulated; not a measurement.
{"reaction": "SiH2I2 + (CH3)3CNH2 → SiHI2NHC(CH3)3 + H2", "what": "Protolysis in the gas: the (CH3)3CNH of (CH3)3CNH2 takes the place of H on Si, and that leaves with its H.", "about": "One reaction of two uncharged molecules in the gas. The first is a precursor for atomic layer or chemical vapour deposition, a fragment of one or the product of its earlier exchanges, and the other a co-reactant, etchant, by-product or radical that it may meet. Such reactions run where doses overlap, and are only analogues of those on a surface. The reaction was listed by rule, so the same pair may react faster in another way, and its molecules may never have been made. Each is taken as a monomer, though some, such as BH3 and many of Al's, dimerise. Formulas show which atoms are joined, and no multiple bonds.", "method": {"program": "PySCF 2.15.1, in Gaussian basis sets with density fitting. Elements beyond Kr have scalar-relativistic core potentials, and lighter ones no relativity.", "search": "The learned potential OrbMol-v2 searched each molecule's shapes, conformers and spins. It sought the path from random guesses with the bonds half made, and by drawing the free molecules together, and followed each saddle down on both sides. Isomers of one complex are taken to interconvert freely.", "structures": "The lowest few forms of each molecule and the lowest path's saddles were relaxed in ωB97X-D3(BJ), in def2-TZVP with def2-SVP on C and H. So were that path's intermediates, and the reactants' complex and the deepest one where the potential binds them by over 34 kJ/mol, in one whole spin. That functional also gave the harmonic vibrations (by finite differences), the dipoles, the Mayer bond orders and the Hirshfeld charges, whose free atoms are spherical, spin-restricted Hartree–Fock ones.", "energies": "Single points on those structures in def2-TZVPD, with no counterpoise correction. ωB97M-V is the main method, and each molecule has the spin that is lowest in it. Open shells are unrestricted, and so is a singlet saddle, pair's complex or molecule with a partly filled d shell, where ωB97X-D3(BJ) finds that lower. Those states were tested for stability only in that functional, from which the others start. The d⁰ molecules of Cr, Ru and Os were tested too, unless a doubt says otherwise, but are taken as open shells only where all four functionals prefer that by 8 kJ/mol or more, since exact exchange favours it. Other singlet molecules are restricted and untested. r²SCAN has no exact exchange, and usually puts barriers too low. Spin–orbit coupling is left out, but for the levels of free O, OH and halogen atoms, which are from separate first-order PBE0 runs in our DFT code.", "CCSD(T)": "On restricted Hartree–Fock orbitals with a frozen core, in def2-TZVPP, plus MP2's change on going to def2-QZVPP. It isn't extrapolated to a complete basis. Transition metals' outer s and p shells, and the d shells of Ga to Br and In to I, are correlated in these valence bases with no counterpoise correction, which overbinds their saddles and complexes (by up to 26 kJ/mol, or 39%, in a few tests in MP2).", "thermal_terms": "Ideal gases at 1 bar, of rigid rotors with unscaled harmonic vibrations, each in one conformer. The entropy of modes under about 100 cm⁻¹ is damped by Grimme's formula. All the methods share these terms.", "rates": "Transition-state theory from the free reactants over each saddle, with Eckart's tunnelling. That is in series with their meeting, as hard spheres 5 Å across, and with the products' parting, by detailed balance with such a meeting (or for a single product, with its falling apart at kT/h). They're forward rates, in the limit of high pressure, with any complex in a steady state. An error of 10 kJ/mol changes one eightfold at 300 °C. The shared entropies' error can be tenfold too, and isn't in the spread."}, "known_errors": ["Against measurements on small molecules, ωB97M-V missed three of our five marks. Its reaction enthalpies are off by 7 kJ/mol on average (8%) in 27 cases with no transition metal, which passed, and by 20 (24%) in 14 with one, which missed. Its 16 rates of abstraction are off threefold on average, which passed. Its 12 other rates are off twentyfold, and their changes between like cases by 106%, which missed. The worst are its only two of transition metals: Ti(NMe2)4 with NH3 is ten million times too slow, for no known reason, and Fe(CO)4 with H2, which changes spin, 20,000 times too fast. Its 20 activation energies are off by 7 kJ/mol (42%), which missed. In that order CCSD(T), which lacks that Ti case, is off by 6%, 16%, elevenfold, eightfold and 21%. Four more cases have no calculated rate. Nearly all the rates are of silanes and germanes, and none is of Mo, W, Ru, Rh or Ir, nor of an exchange between centres, a silylation, an addition to an oxo or a transfer of O.", "In 47 random cases with a rate, most of them small, a separate search from other random starts gave one over ten times higher in 1 (2%), by 300,000 times, and over ten times lower in 2.", "DFT refines only the potential's lowest saddle for a stage, unless that fails. "], "molecules": {"SiH2I2": {"spin": "singlet", "reacting_bonds": ["Si–H 1.48 Å, order 0.94"], "charges_e": ["Si +0.24"], "dipole_D": 0.84, "symmetry_number": 2}, "(CH3)3CNH2": {"spin": "singlet", "reacting_bonds": ["H–N 1.02 Å, order 0.99"], "dipole_D": 1.29, "symmetry_number": 1}, "SiHI2NHC(CH3)3": {"spin": "singlet", "reacting_bonds": ["Si–N 1.69 Å, order 1.28"], "charges_e": ["Si +0.28"], "dipole_D": 2.85, "symmetry_number": 1}, "H2": {"spin": "singlet", "reacting_bonds": ["H–H 0.76 Å, order 1.00"], "dipole_D": 0.0, "symmetry_number": 2}}, "reaction_enthalpy_at_298_K_kJ_mol": {"ωB97M-V": -61.9, "PW6B95-D3(BJ)": -62.3, "PBE0-D3(BJ)": -58.3, "r²SCAN-D4": -62.3, "CCSD(T)": -63.1, "range": "4.8 kJ/mol, 8% of their mean size", "signs": "agree"}, "of_which_zero_point_kJ_mol": -19.1, "reaction_entropy_at_298_K_J_mol_K": -55.0, "ωB97M-V_reaction_free_energy_at_1_bar_kJ_mol": {"100 °C": -40.7, "200 °C": -34.6, "300 °C": -28.7, "400 °C": -23.0}, "paths": [{"whole_spin": "singlet", "tries": 176, "path": "The lowest found. A lower one may exist.", "stages": [{"saddle_between": "the reactants' complex and the products' complex, by descents on the potential, whose saddle is like this one", "imaginary_mode_cm-1": "1574i", "enthalpy_over_the_free_reactants_at_298_K_kJ_mol": {"ωB97M-V": 131.6, "PW6B95-D3(BJ)": 126.4, "PBE0-D3(BJ)": 115.9, "r²SCAN-D4": 118.3, "range": "15.7 kJ/mol, 13% of their mean size", "signs": "agree"}, "of_which_zero_point_kJ_mol": -5.9, "entropy_at_298_K_J_mol_K": -186.5, "parting": ["Si–H 1.81 Å, order 0.49", "H–N 1.28 Å, order 0.38"], "forming": ["Si–N 1.83 Å, order 0.86", "H–H 1.08 Å, order 0.43"], "other_bonds_between_the_two": ["Si–H 1.85 Å, order 0.20"], "charge_on_the_first_reactants_atoms_e": -0.18, "structure_Å": "I 0.00 0.00 0.00; Si -0.02 2.50 -0.32; H -1.45 2.67 -0.04; H -0.10 4.24 -0.82; I 1.63 3.11 1.35; C 2.32 3.89 -2.48; H 2.50 4.01 -1.40; H 3.29 3.93 -2.99; H 1.72 4.75 -2.82; C 1.64 2.56 -2.80; C 1.36 2.47 -4.30; H 0.71 3.29 -4.63; H 0.88 1.51 -4.56; H 2.31 2.53 -4.86; C 2.51 1.39 -2.34; H 2.02 0.42 -2.55; H 2.72 1.44 -1.26; H 3.47 1.42 -2.88; N 0.30 2.52 -2.12; H -0.06 3.69 -1.74; H -0.30 1.84 -2.58"}]}], "rates": {"°C": [100, 200, 300, 400], "log10_rate_constant_cm3_per_molecule_and_s": {"ωB97M-V": [-33.7, -30.1, -27.7, -25.9], "PW6B95-D3(BJ)": [-33.0, -29.6, -27.2, -25.5], "PBE0-D3(BJ)": [-31.5, -28.4, -26.3, -24.7], "r²SCAN-D4": [-31.8, -28.7, -26.5, -24.9], "range": [2.2, 1.7, 1.4, 1.2]}, "ωB97M-V_log10_chance_per_collision": [-24.1, -20.7, -18.3, -16.5], "ωB97M-V_limited_at_300_°C_by": "a saddle", "ωB97M-V_tunnelling_factor_at_the_highest_saddle": [9.5, 3.2, 2.1, 1.7]}, "run_times": ["search over shapes, conformers and spins, with the learned potential OrbMol-v2, 4 runs (2 to 19 atoms): 12 to 49 s each on 4 vCPUs (AMD EPYC, Intel Xeon).", "ωB97X-D3(BJ) relaxations and vibrations, and single points in four functionals, in PySCF, 3 runs (2 to 16 atoms): 8 to 340 s each on 4 vCPUs (AMD EPYC).", "ωB97X-D3(BJ) relaxations and vibrations, and single points in four functionals, in PySCF (19 atoms): 2,024 s on 8 vCPUs (Intel Xeon).", "search for a reaction's path, with the learned potential OrbMol-v2, 2 runs (21 atoms): 585 to 624 s each on 16 vCPUs (AMD EPYC).", "ωB97X-D3(BJ) saddle search and vibrations, and single points in four functionals, in PySCF (21 atoms): 2,087 s on 8 vCPUs (Intel Xeon).", "CCSD(T) in a triple-zeta basis, and MP2 in that and a quadruple-zeta one, in PySCF (5 atoms): 122 s on 8 vCPUs (AMD EPYC).", "CCSD(T) in a triple-zeta basis, and MP2 in that and a quadruple-zeta one, in PySCF (16 atoms): 439 s on 16 vCPUs (AMD EPYC).", "CCSD(T) in a triple-zeta basis, and MP2 in that and a quadruple-zeta one, in PySCF (19 atoms): 7,663 s on 32 vCPUs (AMD EPYC).", "CCSD(T) in a triple-zeta basis, and MP2 in that and a quadruple-zeta one, in PySCF (2 atoms): 4 s on 4 vCPUs (AMD EPYC)."]}